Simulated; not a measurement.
{"series": "Adsorption of OHx on 4H-SiC(000-1), with one H on each top C atom", "what_changes": "the number of H", "about": "These values are gathered from the members' own records, and the series may have further members that aren't given here. A pair of members is compared in the methods that have both. The methods disagree on it if two put it in opposite orders, each by more than any stated margin, and it's otherwise too close to tell if one is within that margin. Signs are counted likewise. A percentage is null where the mean size is within the margin. Agreement between methods doesn't show that they're right.", "quantities": [{"quantity": "adsorption energy, in eV", "methods_and_checks": ["Plane-wave PAW DFT, with one adsorbate in a periodic slab's cell. A learned potential proposed the poses, r²SCAN+rVV10 relaxed the best, and the other functionals took its lowest structure, which they relaxed again on metals and left as it was elsewhere, so another form may be lower in them. Each value is for the lowest structure found in which the adsorbate stays whole, counted from the clean slab and the free adsorbate, and is negative for binding. A member that reacted in every start, or in effect in its lowest structure, is missing. Reactions weren't searched for and no barrier was calculated, so a member with no remark on a lower product may be only metastable too. Members can also differ in their cell, as each one's coverage shows, and unlike surfaces in their slab's thickness and in how fully they're ended."], "members": [{"member": "O", "note": "1.0 per nm²; O bonded to the surface's Si at 1.65 Å, with 1 Si–C bond of the slab opened; the search also met a lower product of a reaction, at -3.88 eV in r²SCAN+rVV10; its class is unchecked against measurements", "r²SCAN+rVV10": -3.45, "rev-vdW-DF2": -3.68, "RPBE-D3": -3.19, "HSE06-D3": -3.36, "ωB97M-V": -3.41}, {"member": "OH", "note": "1.0 per nm²; O bonded to the surface's Si at 1.69 Å, with 1 Si–C bond of the slab opened; its class is unchecked against measurements", "r²SCAN+rVV10": -1.56, "rev-vdW-DF2": -1.57, "RPBE-D3": -1.45, "HSE06-D3": -1.28, "ωB97M-V": -1.35}, {"member": "H2O", "note": "1.0 per nm²; no bond to the surface; its class is unchecked against measurements", "r²SCAN+rVV10": -0.16, "rev-vdW-DF2": -0.13, "RPBE-D3": -0.17, "HSE06-D3": -0.16, "ωB97M-V": -0.15}], "agreement": {"margin": 0.05, "all methods": {"on_each_member's_sign": {"agree": 3, "disagree": 0}, "on_each_pair's_order": {"agree": 3, "disagree": 0}}, "rev-vdW-DF2 against r²SCAN+rVV10": {"on_each_member's_sign": {"agree": 3, "disagree": 0}, "on_each_pair's_order": {"agree": 3, "disagree": 0}, "mean_difference": -0.07, "mean_absolute_difference_as_percent_of_the_mean_size": 5.2, "mean_absolute_difference_in_changes_between_members_as_percent_of_their_mean_size": 7.9}, "RPBE-D3 against r²SCAN+rVV10": {"on_each_member's_sign": {"agree": 3, "disagree": 0}, "on_each_pair's_order": {"agree": 3, "disagree": 0}, "mean_difference": 0.12, "mean_absolute_difference_as_percent_of_the_mean_size": 7.4, "mean_absolute_difference_in_changes_between_members_as_percent_of_their_mean_size": 8.2}, "HSE06-D3 against r²SCAN+rVV10": {"on_each_member's_sign": {"agree": 3, "disagree": 0}, "on_each_pair's_order": {"agree": 3, "disagree": 0}, "mean_difference": 0.123, "mean_absolute_difference_as_percent_of_the_mean_size": 7.2, "mean_absolute_difference_in_changes_between_members_as_percent_of_their_mean_size": 8.5}, "ωB97M-V against r²SCAN+rVV10": {"on_each_member's_sign": {"agree": 3, "disagree": 0}, "on_each_pair's_order": {"agree": 3, "disagree": 0}, "mean_difference": 0.0867, "mean_absolute_difference_as_percent_of_the_mean_size": 5.0, "mean_absolute_difference_in_changes_between_members_as_percent_of_their_mean_size": 6.1}}}]}